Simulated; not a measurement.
{"material": "Pm-3m Ni₃Ge(110) on F-43m ScPdSb(110)", "family": "metals on semiconductors and insulators", "design": {"substrate": "ScPdSb", "film": "Ni3Ge", "fit": 1}, "method": "One abrupt interface between two stoichiometric slabs in vacuum, at 0 K, with the film strained to the substrate. Indices are on the axes of each space group's standard setting. Each crystal was relaxed beforehand in r²SCAN+rVV10 in VASP. The learned potential PET-MAD ranked its faces and endings, and with D3 chose the arrangement, and but for magnetic metals and some other magnets set the film's thinning and inner displacements and each slab's far face, which DFT holds as they are. r²SCAN+rVV10 in our DFT code (PAW, 480 eV, dipole correction) relaxed up to 6 Å on each side of the interface, and the same atoms of each slab alone, for up to three pairs of endings. The values are those of the pair with the highest work of separation less the cost of its two cuts, which is the potential's less what the bare slabs gain in DFT. Band edges are those of the unstrained bulk crystals in HSE06, plus any spin–orbit shift from r²SCAN in VASP, lined up by the atoms' potentials in each slab's middle, and followed to the interface along any field there.", "check_against_measurements": {"summary": "The barriers were compared with published measurements on 249 pairs, whatever face was measured and with a pair's two barriers related by its measured gap, and were 0.45 eV off for electrons and 0.53 for holes (root mean square), with the largest misses on wide gaps. Their differences between two substrates under one metal beat predicting none, though for electrons only narrowly without the gaps of over 5 eV, but those between two metals on one substrate didn't: they were 0.44 eV off against 0.38, though 70% of those measured at 0.2 eV or more had the right sign. The works were compared with those of 62 pairs, mostly from liquid drops on ceramics or glass and then raised by 28% (the median by which the solid metals' calculated surface energies exceed their liquids' measured surface tensions), and were 0.76 J/m² too high on average, most of all on nitrides, SiC and diamond, and their differences were worse than predicting none (1.04 against 0.54 J/m²). The dipole is unchecked. Where two metals' barriers were calculated to differ by 0.65 eV or more, the measured difference was typically a third of that, so a ranking of metals is the calculation's, and may not hold in real contacts. The 25 electron barriers that were calculated at 0.6 eV or less, with 1.5 eV or more for holes, were 0.5 eV too low on average. About a fifth of the library was added after this comparison: most of its magnets, ordered alloys and semimetals, every crystal of over 24 atoms, and those with Pr, Nd or a noble gas. Eleven electron barriers with those metals, seven of them Cr's, were then 0.77 eV off, or 0.43 without Cr on BN, which was 2.2 eV too low. Three more were stopped unfinished.", "properties": {"electron barrier": {"bar": "missed, with an error in a change of substrate of 0.63 eV, against a bar of 0.40 and 1.31 for predicting no change", "least_change_taken_as_resolved": "0.65 eV"}, "hole barrier": {"bar": "missed, with an error in a change of substrate of 0.80 eV, against a bar of 0.40 and 1.71 for predicting no change", "least_change_taken_as_resolved": "0.8 eV"}}, "failed": {"a barrier's change between two metals on one substrate": "an error of 0.44 eV, against a bar of 0.40 and 0.38 for predicting no change", "work of separation": "an error in a change of 1.04 J/m², against a bar of 0.45 and 0.54 for predicting no change"}}, "known_limit": "Against measurements of liquid metals on crystals with a gap, this method's works of separation did worse than predicting no change. They are those of ideal, clean faces, and can be many times the measured ones, above all on diamond, SiC and nitrides. Our DFT code often warns that a k-mesh, which is shifted off Γ, lacks the crystal's symmetry. For 107 bulk crystals with that warning, the HSE06 gaps were within 0.1 eV of VASP's. Its effect on the slabs is untested.", "warnings": ["Nothing tests how far the two crystals would react in time, or whether this interface could be grown. Other faces, endings or oxygen contents can give very different values."], "caution": "Some of these results are doubtful; see the notes after them.", "substrate": {"formula": "ScPdSb", "space_group": "F-43m", "lattice_lengths_A": [6.328, 6.328, 6.328], "face": "(110)", "cells_in_the_ending": 1, "outer_planes_before_relaxing": "ScPdSb, ScPdSb at 2.2 Å", "on_the_relaxed_bare_face": "each element's outermost atom lies at a depth of 0.0 Å for Sb, 0.3 Å for Sc and 0.3 Å for Pd", "hse06_gap_eV": 0.4, "r2scan_rvv10_gap_without_spin_orbit_coupling_eV": 0.33, "spin_orbit_coupling_included": true, "bare_ionisation_energy_eV": 3.99, "bare_electron_affinity_eV": 3.59}, "film": {"formula": "Ni3Ge", "space_group": "Pm-3m", "lattice_lengths_A": [3.523, 3.523, 3.523], "face": "(110)", "cells_in_the_ending": 1, "outer_planes_before_relaxing": "Ni₂, NiGe at 1.2 Å, Ni₂ at 2.5 Å", "on_the_relaxed_bare_face": "each element's outermost atom lies at a depth of 0.0 Å for Ni and 0.9 Å for Ge", "note": "The lattice lengths are the unstrained crystal's, and the bare levels the strained film's.", "bare_work_function_eV": 4.12}, "fit": "3 cells of Ni₃Ge(110) on 2 of ScPdSb(110), with [1-11] along [001], in 56.6 Å² and 120 atoms; the film is strained by +3.7% and +3.7% in the plane and −2.1% along its normal", "values": {"electron_barrier_eV": 0.48, "hole_barrier_eV": -0.08, "work_of_separation_J_per_m2": 3.23, "shortest_distance_across_A": 2.45, "interface_dipole_eV": 0.06}, "standard_errors": {"electron_barrier_eV": 0.2, "hole_barrier_eV": 0.2, "interface_dipole_eV": 0.2}, "definitions": {"electron_barrier_eV": "The substrate's conduction edge less the Fermi level.", "hole_barrier_eV": "The Fermi level less the substrate's valence edge.", "work_of_separation_J_per_m2": "The energy to part the interface into two relaxed slabs, with the film still strained.", "shortest_distance_across_A": "The shortest distance between an atom of the substrate and one of the film.", "interface_dipole_eV": "How far joining raises the film's levels against the substrate's, from where a common vacuum level puts them.", "standard_errors": "Rough allowances for tied endings, a field in a slab, charge in r²SCAN's bands or a semimetal's gap on the k-mesh. They aren't statistical, and leave out the method's own error."}, "search": ["the learned potential PET-MAD, with D3's dispersion, relaxed 32 placings of 2 pairs of endings, and has a work of separation of 3.42 J/m² for this one", "ScPdSb ends, before relaxing and in one cell of its face, in ScPdSb, ScPdSb at 2.2 Å", "Ni₃Ge ends, before relaxing and in one cell of its face, in Ni₂, NiGe at 1.2 Å, Ni₂ at 2.5 Å"], "other_endings": ["in the same DFT with Ni₃Ge ending in NiGe, Ni₂ at 1.2 Å, NiGe at 2.5 Å, which ranks 0.94 J/m² behind: electron barrier 0.47 eV, hole barrier −0.07 eV, dipole +0.75 eV and work of separation 2.28 J/m², with a bare work function of 4.81 eV for Ni₃Ge and Ni–Sb nearest across (its joined cell's furthest atom, of Sb, moved 0.27 Å; less sure, for charge in r²SCAN's own bands and a negative barrier)"], "bonding": "shortest distance across 2.45 Å (Ni–Sb, the film's atom first); contacts within 1.17 times their covalent radii and 0.7 Å of both atoms' shortest: Ni–Sb 7.1 per nm² at 2.45–2.50 Å, Ni–Sc 15.9 per nm² at 2.58–3.02 Å, Ni–Pd 15.9 per nm² at 2.61–3.02 Å, Ge–Pd 1.8 per nm² at 2.82 Å, Ge–Sc 1.8 per nm² at 2.85 Å", "structure": {"cell_A": [[0.0, 6.328, 0.0], [-8.949, 0.0, 0.0], [0.0, 0.0, 46.08]], "symbols": "Sc Pd Sb Sc Pd Sb Sc Pd Sb Sc Pd Sb Sc Pd Sb Sc Pd Sb Sc Pd Sb Sc Pd Sb Sc Pd Sb Sc Pd Sb Sc Pd Sb Sc Pd Sb Sc Pd Sb Sc Pd Sb Sc Pd Sb Sc Pd Sb Sc Pd Sb Sc Pd Sb Sc Pd Sb Sc Pd Sb Ni Ge Ni Ni Ni Ge Ni Ni Ni Ge Ni Ni Ni Ge Ni Ni Ni Ge Ni Ni Ni Ge Ni Ni Ni Ge Ni Ni Ni Ge Ni Ni Ni Ge Ni Ni Ni Ge Ni Ni Ni Ge Ni Ni Ni Ge Ni Ni Ni Ge Ni Ni Ni Ge Ni Ni Ni Ge Ni Ni", "substrate_atoms": 60, "positions_from_the_learned_potential_A": [[-2.23, 3.11, 6.93], [-4.47, 1.5, 6.91], [-2.23, 6.23, 6.64], [-4.47, 6.32, 9.0], [-2.24, 4.74, 9.06], [-4.47, 3.17, 9.03], [-2.24, 3.16, 11.27], [-4.47, 1.58, 11.27], [-2.24, 0.0, 11.27], [-4.47, 0.0, 13.51], [-2.24, 4.75, 13.51], [-4.47, 3.16, 13.51], [-2.24, 3.16, 15.74], [-4.47, 1.58, 15.74], [-2.24, 0.0, 15.74], [-4.47, 0.0, 17.98], [-2.24, 4.75, 17.98], [-4.47, 3.16, 17.98], [-2.24, 3.16, 20.22], [-4.47, 1.58, 20.22], [-2.24, 0.0, 20.22], [-4.47, 6.31, 22.45], [-2.24, 4.76, 22.46], [-4.47, 3.17, 22.43], [-2.22, 3.15, 24.64], [-4.47, 1.53, 24.6], [-2.25, 6.3, 24.75], [-4.62, 0.33, 27.14], [-2.15, 4.75, 27.02], [-4.44, 3.32, 26.62], [-6.71, 3.11, 6.93], [-8.94, 1.5, 6.91], [-6.7, 6.23, 6.64], [-8.95, 6.32, 9.0], [-6.71, 4.74, 9.06], [-8.95, 3.17, 9.03], [-6.71, 3.16, 11.27], [0.0, 1.58, 11.27], [-6.71, 0.0, 11.27], [-8.95, 0.0, 13.51], [-6.71, 4.75, 13.51], [0.0, 3.16, 13.51], [-6.71, 3.16, 15.74], [0.0, 1.58, 15.74], [-6.71, 0.0, 15.74], [0.0, 0.0, 17.98], [-6.71, 4.75, 17.98], [-8.95, 3.16, 17.98], [-6.71, 3.16, 20.22], [-8.95, 1.58, 20.22], [-6.71, 0.0, 20.22], [-8.95, 6.32, 22.44], [-6.71, 4.76, 22.46], [-8.95, 3.18, 22.42], [-6.71, 3.16, 24.63], [-8.95, 1.56, 24.6], [-6.72, 6.31, 24.75], [-0.11, 0.22, 27.01], [-6.65, 4.78, 27.01], [-8.87, 3.21, 26.75], [-4.92, 0.39, 39.37], [-3.43, 2.5, 39.44], [-4.2, 4.58, 38.4], [-5.65, 2.52, 38.4], [-3.43, 2.49, 37.07], [-4.92, 0.39, 37.07], [-5.67, 2.49, 35.92], [-4.18, 4.61, 35.92], [-4.92, 0.38, 34.69], [-3.43, 2.49, 34.69], [-4.18, 4.59, 33.5], [-5.67, 2.5, 33.47], [-3.44, 2.49, 32.23], [-4.92, 0.39, 32.28], [-5.67, 2.53, 31.03], [-4.19, 4.63, 31.1], [-4.87, 0.43, 29.86], [-3.43, 2.44, 29.75], [-4.23, 4.63, 28.74], [-5.67, 2.44, 28.61], [-7.91, 2.5, 39.37], [-6.42, 4.6, 39.44], [-7.18, 0.36, 38.4], [-8.64, 4.63, 38.4], [-6.42, 4.6, 37.07], [-7.91, 2.49, 37.07], [-8.65, 4.6, 35.92], [-7.16, 0.39, 35.92], [-7.91, 2.49, 34.69], [-6.42, 4.6, 34.69], [-7.16, 0.38, 33.5], [-8.65, 4.61, 33.51], [-6.42, 4.61, 32.26], [-7.9, 2.5, 32.25], [-8.67, 4.6, 31.11], [-7.13, 0.4, 31.09], [-7.89, 2.49, 29.82], [-6.44, 4.6, 29.77], [-7.08, 0.41, 28.71], [-8.72, 4.68, 28.76], [-1.94, 4.6, 39.37], [-0.45, 0.39, 39.44], [-1.21, 2.47, 38.4], [-2.67, 0.41, 38.4], [-0.45, 0.38, 37.07], [-1.94, 4.6, 37.07], [-2.69, 0.38, 35.92], [-1.19, 2.5, 35.92], [-1.94, 4.6, 34.69], [-0.45, 0.38, 34.69], [-1.2, 2.5, 33.49], [-2.68, 0.39, 33.5], [-0.44, 0.39, 32.28], [-1.94, 4.59, 32.26], [-2.66, 0.36, 31.1], [-1.19, 2.47, 31.07], [-1.99, 4.53, 29.84], [-0.4, 0.42, 29.85], [-1.22, 2.41, 28.67], [-2.6, 0.32, 28.74]], "relaxed_positions_A": [[-2.23, 3.11, 6.93], [-4.47, 1.5, 6.91], [-2.23, 6.23, 6.64], [-4.47, 6.32, 9.0], [-2.24, 4.74, 9.06], [-4.47, 3.17, 9.03], [-2.24, 3.16, 11.27], [-4.47, 1.58, 11.27], [-2.24, 0.0, 11.27], [-4.47, 0.0, 13.51], [-2.24, 4.75, 13.51], [-4.47, 3.16, 13.51], [-2.24, 3.16, 15.74], [-4.47, 1.58, 15.74], [-2.24, 0.0, 15.74], [-4.47, 0.0, 17.98], [-2.24, 4.75, 17.98], [-4.47, 3.16, 17.98], [-2.24, 3.16, 20.22], [-4.47, 1.58, 20.22], [-2.24, 0.0, 20.22], [-4.47, 6.32, 22.46], [-2.24, 4.76, 22.46], [-4.47, 3.17, 22.43], [-2.22, 3.17, 24.68], [-4.47, 1.55, 24.6], [-2.25, 6.32, 24.76], [-4.61, 0.33, 27.19], [-2.16, 4.78, 27.02], [-4.45, 3.32, 26.65], [-6.71, 3.11, 6.93], [-8.94, 1.5, 6.91], [-6.7, 6.23, 6.64], [-8.95, 6.32, 9.0], [-6.71, 4.74, 9.06], [-8.95, 3.17, 9.03], [-6.71, 3.16, 11.27], [0.0, 1.58, 11.27], [-6.71, 0.0, 11.27], [-8.95, 0.0, 13.51], [-6.71, 4.75, 13.51], [0.0, 3.16, 13.51], [-6.71, 3.16, 15.74], [0.0, 1.58, 15.74], [-6.71, 0.0, 15.74], [0.0, 0.0, 17.98], [-6.71, 4.75, 17.98], [-8.95, 3.16, 17.98], [-6.71, 3.16, 20.22], [-8.95, 1.58, 20.22], [-6.71, 0.0, 20.22], [-8.95, 6.31, 22.46], [-6.71, 4.76, 22.46], [-8.95, 3.17, 22.42], [-6.72, 3.14, 24.64], [-8.95, 1.55, 24.59], [-6.71, 6.32, 24.76], [-0.1, 0.24, 27.05], [-6.65, 4.76, 26.99], [-8.89, 3.24, 26.73], [-4.92, 0.38, 39.4], [-3.43, 2.49, 39.47], [-4.2, 4.57, 38.43], [-5.65, 2.51, 38.43], [-3.43, 2.49, 37.1], [-4.92, 0.38, 37.1], [-5.67, 2.49, 35.95], [-4.18, 4.6, 35.95], [-4.92, 0.38, 34.72], [-3.43, 2.49, 34.72], [-4.18, 4.59, 33.52], [-5.67, 2.48, 33.5], [-3.45, 2.48, 32.26], [-4.92, 0.38, 32.3], [-5.67, 2.52, 31.06], [-4.21, 4.61, 31.11], [-4.86, 0.45, 29.86], [-3.43, 2.45, 29.76], [-4.25, 4.64, 28.76], [-5.69, 2.47, 28.63], [-7.91, 2.49, 39.4], [-6.42, 4.6, 39.47], [-7.18, 0.35, 38.43], [-8.64, 4.62, 38.43], [-6.42, 4.6, 37.1], [-7.91, 2.49, 37.1], [-8.65, 4.59, 35.95], [-7.16, 0.38, 35.95], [-7.91, 2.49, 34.72], [-6.42, 4.6, 34.72], [-7.16, 0.37, 33.53], [-8.66, 4.59, 33.53], [-6.42, 4.6, 32.29], [-7.9, 2.49, 32.27], [-8.67, 4.6, 31.12], [-7.12, 0.38, 31.12], [-7.9, 2.48, 29.85], [-6.46, 4.59, 29.8], [-7.07, 0.39, 28.74], [-8.72, 4.65, 28.76], [-1.94, 4.6, 39.4], [-0.45, 0.38, 39.47], [-1.21, 2.46, 38.43], [-2.67, 0.4, 38.43], [-0.45, 0.38, 37.1], [-1.94, 4.6, 37.1], [-2.69, 0.38, 35.95], [-1.19, 2.49, 35.95], [-1.94, 4.6, 34.72], [-0.45, 0.38, 34.72], [-1.2, 2.49, 33.51], [-2.69, 0.38, 33.53], [-0.43, 0.37, 32.3], [-1.95, 4.57, 32.29], [-2.66, 0.34, 31.14], [-1.21, 2.46, 31.09], [-1.99, 4.52, 29.88], [-0.38, 0.42, 29.88], [-1.2, 2.45, 28.68], [-2.58, 0.34, 28.78]], "largest_force_eV_per_A": 0.015}, "notes_on_the_results": {"warnings": ["The Fermi level has reached r²SCAN's own valence band, whose carriers hold it back, so the barriers are less sure. The edges are read just behind the relaxed atoms.", "A negative barrier's size isn't reliable, since the edges were corrected after the charge had settled, and the k-mesh misses the band's extremum. It means that there is little or no barrier, and that the other is about the gap."]}, "run_times": ["structure search with the learned potential PET-MAD and D3 (120 atoms): 300 s on 16 vCPUs (AMD EPYC).", "r²SCAN+rVV10 potentials and edges of a bulk crystal in our DFT code (3 atoms): 10 s on 16 vCPUs (Intel Xeon).", "HSE06 band edges of a bulk crystal in our DFT code (3 atoms): 9 s on 16 vCPUs (AMD EPYC).", "r²SCAN+rVV10 relaxation of a slab in our DFT code, 5 runs (60 to 120 atoms): 54 to 1,107 s each on 16 vCPUs (AMD EPYC, Intel Xeon).", "r²SCAN+rVV10 single point of a slab in our DFT code, 5 runs (60 to 120 atoms): 67 to 651 s each on 16 vCPUs (Intel Xeon)."]}